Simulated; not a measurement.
{"film": "amorphous Ga–Sn–Zn oxide (Ga:Sn:Zn = 1:2:4)", "atoms_in_a_cell": {"Ga": 10, "Sn": 20, "Zn": 40, "O": 95}, "method": "Plane-wave PAW calculations in our DFT code, on periodic amorphous cells of 52 to 72 metal atoms, which a learned potential quenched and r²SCAN relaxed. The other methods are single points there, and the nuclei are at rest. DD-PBE0 has 1/ε∞ of exact exchange, and HISS is a double range-separated hybrid. DD-RSH-CAM has Thomas and Fermi's range here, counting any filled outer d shells, which isn't fitted to ε(q) as the published method's is. In the gaps that share is 0.275 and that range 1.29 Å⁻¹, while for ε∞ DD-PBE0's share is 1.11 over r²SCAN's ε∞ of the cell. The structures are from the one k-point (¼, ¼, ¼), and the levels and masses from a 2×2×2 mesh that includes Γ. Permittivities are by perturbation theory, with the field on a shifted 2×2×2 mesh in r²SCAN, and at that one k-point in DD-PBE0, which lowered a hybrid's ε∞ by 1% in a cell of InGaZnO₄. The middle of the smooth cutoff is at 540 eV, or 510 in the hybrids and 570 in TASK, and the ageing's trials were at 330.", "film's_making": "The film is modelled by 6 cubic and periodic cells of 165 atoms, with no surface and no hydrogen of their own. They're fully oxidised (Ga at +3, Sn at +4, Zn at +2), so no cation dopes them, and they have no carriers. A learned potential cooled each from a melt, at 30 K/ps from 1,900 to 700 K, at no pressure. Its cations began mixed at random, and cells so small can't show whether they would separate. r²SCAN relaxed the cells to zero pressure, though a cube keeps a shear stress, mostly of 1 to 2 GPa, and aged them: it put a vacancy (neutral, and +2) or a proton at each O, or a hydride beside each metal atom, relaxed, undid that and relaxed again, and kept forms that were over 0.04 eV lower with no O–O or metal–metal bond. A wider search can still find lower ones. A sputtered or ALD film isn't made so, and its structure may differ.", "definitions": "The gap is from the highest filled level to the lowest empty one. The former is a localised tail state, so it isn't a Tauc gap. An edge's zero is the electrostatic potential within 0.5 Å of the O nuclei, less the free atom's, as a mean. It depends on the PAW datasets, so only changes between films in one method mean anything. Those aren't band offsets, since the zero moves with O's neighbours, as a core level does. The mass is the mean of three at the conduction band's minimum, with no carriers. The ions' part is harmonic and at fixed strain, and one soft mode can raise it greatly, so a film's is its cells' median. A metal atom is bonded to each O within 2.4 Å for Ga, 2.6 Å for Sn and 2.5 Å for Zn. The number of atoms that a state is spread over is the inverse of the sum of their shares' squares. Bragg strength is the mean of the three largest |⟨exp(ik·r)⟩|², and crystal-like atoms are counted by Steinhardt's q₆, each for the more ordered of the cations and the anions. A cell that passed 0.35 or 25% was dropped.", "known_errors": "The following tests are of the same methods in amorphous In–Ga–Zn oxides, and not in this film. In one cell of InGaZnO₄, Γ alone gave gaps within 0.05 eV (1.1%) of this mesh's in r²SCAN, TASK, HSE06, PBE0, DD-RSH-CAM and G₀W₀, and finer meshes raised r²SCAN's ε∞ by 0.4%. G₀W₀'s gap there, at Γ, was 21% wider from HSE06 than from r²SCAN. Before any ageing, eight cells of InGaZnO₄ that were three times as large had mean gaps at Γ 11 ± 4% narrower in r²SCAN and 7 ± 2% in HSE06 than eight of 168 atoms (with standard errors). So the gap isn't converged in size, probably since a larger cell holds a deeper tail state. In r²SCAN those cells were 1.3 ± 0.8% denser, and their mean bonds 0.1 to 0.2% longer. For ten cells drawn at random across the films, r²SCAN in VASP (at 600 eV, with its own PAW datasets) gave gaps at Γ 1.2 to 2.7% narrower than our DFT code's, and pressures of 0.8 to 1.1 GPa, which our DFT code's stiffnesses turn into 0.8 to 1.2% more volume. With harder datasets, at 750 eV and Γ alone, one of them had −0.6 GPa.", "lab_check": "Measured amorphous oxides with Sn, Si or Mg were compared with the nearest of our films, or with a mean of two. Films with W, Al, Hf or any other added cation weren't checked, nor were any masses, edges or permittivities. Four densities, of In–Si and In–Sn oxides, were 7.2% off in r²SCAN (root mean square), and their changes by 60% of the measured ones, which misses our bars of 5 and 50%. In–Si's three were 5 to 9% too high and In–Sn's 4% too low, but they were measured in different ways. With no bar set, ours were 16 and 21% denser than an ALD Sn–Zn oxide and SnO₂ from solution. The peaks of nine In–O, Sn–O and Zn–O bond lengths were 0.8% off (root mean square), within our bar of 2%. Against six measured gaps of oxides with Sn or Mg, HSE06's were 17 to 45% too narrow (31% on average), which misses our bar of 15%, r²SCAN's 63% and TASK's 36%, while DD-RSH-CAM's were on average 18% too wide. HISS's and DD-PBE0's were 12 and 15% off, either way (root mean squares). No method gave the changes from film to film better than guessing none, though the papers' ways of reading a gap differ by about as much as their films do. A measured gap is an extrapolated onset, which leaves out the tail states that set these.", "cell": 4, "structure_in_r²SCAN": {"cube's_side_Å": 12.7073, "positions_Å": ["Ga 0.623 4.962 10.197", "Ga 2.963 0.834 11.653", "Ga 1.197 10.633 2.875", "Ga 6.807 5.701 5.183", "Ga 6.542 3.751 8.855", "Ga 3.161 8.614 0.623", "Ga 11.150 11.674 1.396", "Ga 11.506 5.459 7.539", "Ga 12.606 1.268 3.082", "Ga 2.908 11.054 9.658", "Sn 1.462 10.727 6.389", "Sn 8.824 6.509 0.704", "Sn 7.138 1.591 6.760", "Sn 5.855 9.056 5.468", "Sn 9.520 1.066 3.932", "Sn 5.943 1.084 3.388", "Sn 10.585 8.733 2.698", "Sn 1.198 3.302 0.509", "Sn 3.069 0.288 2.133", "Sn 8.612 11.196 7.060", "Sn 3.822 6.271 9.392", "Sn 8.603 9.379 10.030", "Sn 1.008 8.432 10.503", "Sn 8.187 9.947 0.841", "Sn 11.477 11.069 8.761", "Sn 10.650 3.331 11.220", "Sn 7.811 3.160 1.302", "Sn 2.787 2.999 3.817", "Sn 8.830 6.220 9.766", "Sn 6.471 1.387 11.231", "Zn 9.114 0.389 12.120", "Zn 12.424 0.530 11.455", "Zn 11.106 8.099 8.103", "Zn 4.443 2.809 0.675", "Zn 5.218 10.634 2.480", "Zn 5.583 4.632 2.550", "Zn 3.871 9.128 7.825", "Zn 3.056 5.857 12.284", "Zn 10.990 10.013 11.950", "Zn 11.319 0.317 6.340", "Zn 4.024 11.759 4.958", "Zn 9.386 5.181 3.538", "Zn 2.266 8.191 4.895", "Zn 6.055 11.496 9.036", "Zn 11.861 3.518 4.764", "Zn 1.373 0.668 8.791", "Zn 7.816 11.148 3.992", "Zn 9.148 3.696 6.482", "Zn 10.914 10.103 5.590", "Zn 12.018 2.708 8.069", "Zn 4.698 7.368 3.217", "Zn 2.086 3.917 7.632", "Zn 0.467 8.054 0.872", "Zn 9.304 1.300 9.012", "Zn 4.109 6.242 6.321", "Zn 6.061 7.935 12.042", "Zn 4.720 3.107 6.319", "Zn 1.401 7.226 7.578", "Zn 12.258 6.938 4.635", "Zn 5.598 10.904 12.122", "Zn 7.473 7.852 2.985", "Zn 11.862 5.599 1.959", "Zn 1.666 1.392 5.962", "Zn 10.622 2.289 1.221", "Zn 1.403 11.036 12.582", "Zn 6.150 4.948 11.570", "Zn 2.169 5.945 2.710", "Zn 11.270 6.864 11.472", "Zn 6.724 7.021 7.869", "Zn 3.511 3.232 10.088", "O 9.938 8.861 0.645", "O 1.828 11.373 8.199", "O 2.143 8.866 6.790", "O 0.146 4.480 8.459", "O 11.004 8.506 4.652", "O 2.709 5.722 7.558", "O 10.064 6.456 8.080", "O 7.318 7.920 0.957", "O 8.214 5.030 1.912", "O 4.183 7.718 5.067", "O 8.210 0.700 10.445", "O 10.922 0.447 2.419", "O 5.656 2.420 7.892", "O 12.439 9.254 9.015", "O 1.318 1.637 12.004", "O 6.907 7.419 5.982", "O 6.529 11.005 1.145", "O 8.254 2.755 8.013", "O 4.919 1.016 1.576", "O 0.171 1.284 7.162", "O 4.826 6.498 11.296", "O 11.347 5.122 3.822", "O 12.438 2.561 1.724", "O 2.317 12.339 5.603", "O 5.936 9.011 3.448", "O 7.830 6.087 11.651", "O 11.372 1.509 4.662", "O 8.739 9.836 2.837", "O 0.008 6.683 10.160", "O 1.271 9.859 4.515", "O 5.699 11.868 3.999", "O 10.140 9.808 7.557", "O 9.730 11.792 5.289", "O 3.335 11.133 2.918", "O 1.962 10.142 10.966", "O 2.836 0.106 10.046", "O 6.265 6.212 3.462", "O 4.677 9.267 12.630", "O 4.542 10.281 6.242", "O 2.836 3.053 5.916", "O 9.523 11.505 0.448", "O 12.257 11.583 12.617", "O 2.917 12.237 0.256", "O 4.816 4.521 9.332", "O 3.744 1.224 3.900", "O 12.602 3.959 11.603", "O 10.832 1.433 12.104", "O 4.427 2.009 11.486", "O 2.441 5.099 10.393", "O 11.866 10.386 2.503", "O 10.724 6.045 0.410", "O 8.427 4.911 5.188", "O 9.349 2.651 2.670", "O 3.037 4.020 0.019", "O 6.541 2.934 2.898", "O 7.867 0.247 3.260", "O 10.163 10.669 10.327", "O 12.323 8.643 11.954", "O 0.897 2.472 4.272", "O 5.435 4.887 6.061", "O 1.063 12.540 2.675", "O 5.705 12.286 10.833", "O 7.561 7.794 9.380", "O 6.817 3.279 10.639", "O 7.552 10.162 5.660", "O 9.431 3.511 0.064", "O 0.951 5.092 1.463", "O 3.687 4.629 3.223", "O 7.663 10.454 8.688", "O 12.373 6.927 6.804", "O 2.474 7.833 9.264", "O 5.967 4.080 0.625", "O 12.491 12.497 9.691", "O 9.279 7.132 2.754", "O 12.220 11.176 6.649", "O 12.199 7.536 2.375", "O 5.848 1.803 5.294", "O 10.073 12.502 7.923", "O 7.416 9.660 11.624", "O 8.813 1.839 5.645", "O 1.688 9.642 1.318", "O 2.445 2.266 1.887", "O 10.813 2.394 9.488", "O 7.489 1.435 0.269", "O 9.887 7.873 10.485", "O 3.465 7.223 1.822", "O 2.026 7.540 12.264", "O 10.342 5.096 10.406", "O 7.467 5.312 8.554", "O 7.061 12.479 7.426", "O 4.503 10.337 9.187", "O 1.441 6.574 4.369", "O 4.816 7.365 7.992", "O 11.101 3.906 6.577", "O 2.182 2.519 8.886"], "greatest_shear_stress_from_being_held_cubic_GPa": 0.9}, "network_in_r²SCAN": {"percent_of_atoms_by_their_number_of_bonds": {"Ga": {"4": 70, "5": 30}, "Sn": {"5": 40, "6": 60}, "Zn": {"4": 72, "5": 28}, "O": {"3": 58, "4": 41, "5": 1}}, "bonds'_quartiles_Å": {"Ga–O": [1.837, 1.866, 1.9], "Sn–O": [2.014, 2.044, 2.102], "Zn–O": [1.942, 2.006, 2.069]}, "percent_of_linked_polyhedra_that_share": {"a corner": 82, "an edge": 18, "a face": 0}, "radius_of_a_cell's_widest_void_to_the_nuclei_Å": 2.7, "Bragg_strength": 0.16, "percent_of_crystal-like_atoms": 3, "mean_Bader_charges_e": {"Ga": 1.94, "Sn": 2.53, "Zn": 1.32, "O": -1.29}}, "edge_states_in_HSE06": {"highest_filled": {"atoms_that_it_is_spread_over": 7, "percent_on": {"Ga": 1, "Sn": 1, "Zn": 16, "O": 82}}, "lowest_empty": {"atoms_that_it_is_spread_over": 150, "percent_on": {"Ga": 6, "Sn": 18, "Zn": 26, "O": 51}}}, "warnings_on_these_values": ["permittivities: soft_polar_mode", "DD-PBE0's ε∞: coarse_field_mesh"], "values": {"gap, in eV": {"r²SCAN": 1.39, "TASK": 2.29, "HSE06": 2.55, "HISS": 3.46, "DD-PBE0": 3.5, "DD-RSH-CAM": 4.34}, "valence edge against a reference at the O atoms, in eV": {"r²SCAN": -10.05, "TASK": -10.52, "HSE06": -10.92, "HISS": -11.91, "DD-PBE0": -11.51, "DD-RSH-CAM": -12.35}, "conduction edge against a reference at the O atoms, in eV": {"r²SCAN": -8.66, "TASK": -8.23, "HSE06": -8.36, "HISS": -8.45, "DD-PBE0": -8.01, "DD-RSH-CAM": -8.01}, "electron's effective mass, in m₀": {"r²SCAN": 0.239, "TASK": 0.294, "HSE06": 0.264}, "optical permittivity ε∞": {"r²SCAN": 4.08, "DD-PBE0": 3.62}, "ions' part of the static permittivity": {"r²SCAN": 10.7}, "density, in g/cm³": {"r²SCAN": 5.83}, "mean Ga–O bond, in Å": {"r²SCAN": 1.888}, "mean Sn–O bond, in Å": {"r²SCAN": 2.067}, "mean Zn–O bond, in Å": {"r²SCAN": 2.025}, "mean number of bonds of Ga": {"r²SCAN": 4.3}, "mean number of bonds of Sn": {"r²SCAN": 5.6}, "mean number of bonds of Zn": {"r²SCAN": 4.28}, "mean number of bonds of O": {"r²SCAN": 3.43}}, "ageing_in_r²SCAN": {"trials": 1540, "distinct_lower_forms_found,_summed_over_their_rounds": 9, "lower_forms_taken": 5, "each_cell's_fall_in_energy_eV": [2.06], "like_trials_afterwards_at_random_sites": 24, "falls_of_over_0.04_eV_in_those": []}, "note_on_the_runs": "A run of the ageing, or of its test, holds up to about 50 relaxations, of which only the longest gives the steps and atoms below. A figure in a warning there is one run's.", "run_times": ["anneals by molecular dynamics, and relaxations with a learned potential, and not DFT, 3 runs (165 atoms): 122 to 930 s each on one shared H100.", "r²SCAN relaxation of the atoms and the volume, in our DFT code, 6 runs (165 atoms): 40 to 140 s each on 16 vCPUs (AMD EPYC, Intel Xeon).", "rough r²SCAN relaxations that age the cell, in our DFT code, 515 runs (164 to 166 atoms): 111 to 2,765 s each on 8 vCPUs (AMD EPYC, Intel Xeon).", "r²SCAN relaxations of the ageing's lower forms, in our DFT code, 5 runs (165 atoms): 42 to 208 s each on 16 vCPUs (AMD EPYC, Intel Xeon).", "permittivities by perturbation theory, in r²SCAN and then DD-PBE0, in our DFT code (165 atoms): 83 s on one H100.", "single points in r²SCAN, TASK, HSE06, HISS, DD-PBE0, DD-RSH-CAM, with the search for lower states, in our DFT code (165 atoms): 192 s on one H100.", "effective masses by perturbation theory, in r²SCAN, TASK and HSE06, in our DFT code (165 atoms): 27 s on one H100.", "r²SCAN relaxations that test the cell's ageing, in our DFT code (165 atoms): 2,779 s on 16 vCPUs (Intel Xeon)."]}